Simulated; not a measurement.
{"formula": "Ti3Mn5B2", "space_group": "P4/mbm", "property": "Bader charges", "method": {"name": "r²SCAN, with Bader's analysis of the density", "program": "our DFT code", "known_error": "In our tests on over 100 crystals, our DFT code's and VASP's mean charges of an element differed by 0.01 e in the median, and by about 0.3 e at most, in perchlorates, where our DFT code's match a calculation with all the electrons."}, "notes": ["Sites are numbered by element in the order of the structure's list, and are given only where an element's atoms differ by 0.05 e or more.", "A Bader charge is not an oxidation state: in a salt it's usually smaller, and in an alloy it also counts how the atoms share the space.", "Our own script averages the atoms' charges, and gives any maximum of the density on a bond between two like atoms of a non-metal or metalloid to those atoms.", "Electrons between the atoms, as in an electride, count as an atom's unless the density has a maximum there.", "The remaining notes are on the crystal's structure and ground state.", "r²SCAN can give a metal moments that are too large, or that the real one lacks, and can choose the wrong order."], "structure": {"cell": {"a": 8.762, "c": 3.094}, "sites": [["Ti", "2a", 0, 0, 0], ["Ti", "4g", 0.1718, 0.6718, 0], ["Mn", "2c", 0, 0.5, 0.5], ["Mn", "8j", 0.0701, 0.2195, 0.5], ["B", "4g", 0.3793, 0.8793, 0]], "relaxed_in": "r²SCAN", "starting_structure": "a guess, made by putting other elements into another crystal's structure, and relaxing or resizing it with learned potentials"}, "values": {"mean_charges_e": {"Ti": 1.23, "Mn": -0.28, "B": -1.15}, "charges_of_unlike_sites_e": {"Ti1": 1.03, "Ti2": 1.33, "Mn1": 0.02, "Mn2": -0.35}, "mean_basin_volumes_Å3": {"Ti": 10.3, "Mn": 13.5, "B": 10.3}}, "ground_state": {"method": "r²SCAN", "program": "our DFT code", "energy_above_hull_meV_per_atom": 77, "magnetic_order": "ferrimagnetic"}, "run_times": {"this_property": ["Our DFT code, r²SCAN single point with Bader charges (20 atoms, 352 k-points, spin-polarised): 28 s on 16 vCPUs (AMD EPYC)."]}}